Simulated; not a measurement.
{"reaction": "TiI4 + HBr → TiBrI3 + HI", "what": "Protolysis in the gas: the Br of HBr takes the place of I on Ti, and that leaves with its H.", "about": "One reaction of two uncharged molecules in the gas. The first is a precursor for atomic layer or chemical vapour deposition, a fragment of one or the product of its earlier exchanges, and the other a co-reactant, etchant, by-product or radical that it may meet. Such reactions run where doses overlap, and are only analogues of those on a surface. The reaction was listed by rule, so the same pair may react faster in another way, and its molecules may never have been made. Each is taken as a monomer, though some, such as BH3 and many of Al's, dimerise. Formulas show which atoms are joined, and no multiple bonds.", "method": {"program": "PySCF 2.15.1, in Gaussian basis sets with density fitting. Elements beyond Kr have scalar-relativistic core potentials, and lighter ones no relativity.", "search": "The learned potential OrbMol-v2 searched each molecule's shapes, conformers and spins. It sought the path from random guesses with the bonds half made, and by drawing the free molecules together, and followed each saddle down on both sides. Isomers of one complex are taken to interconvert freely.", "structures": "The lowest few forms of each molecule and the lowest path's saddles were relaxed in ωB97X-D3(BJ), in def2-TZVP with def2-SVP on C and H. So were that path's intermediates, and the reactants' complex and the deepest one where the potential binds them by over 34 kJ/mol, in one whole spin. That functional also gave the harmonic vibrations (by finite differences), the dipoles, the Mayer bond orders and the Hirshfeld charges, whose free atoms are spherical, spin-restricted Hartree–Fock ones.", "energies": "Single points on those structures in def2-TZVPD, with no counterpoise correction. ωB97M-V is the main method, and each molecule has the spin that is lowest in it. Open shells are unrestricted, and so is a singlet saddle, pair's complex or molecule with a partly filled d shell, where ωB97X-D3(BJ) finds that lower. Those states were tested for stability only in that functional, from which the others start. The d⁰ molecules of Cr, Ru and Os were tested too, unless a doubt says otherwise, but are taken as open shells only where all four functionals prefer that by 8 kJ/mol or more, since exact exchange favours it. Other singlet molecules are restricted and untested. r²SCAN has no exact exchange, and usually puts barriers too low. Spin–orbit coupling is left out, but for the levels of free O, OH and halogen atoms, which are from separate first-order PBE0 runs in our DFT code.", "CCSD(T)": "On restricted Hartree–Fock orbitals with a frozen core, in def2-TZVPP, plus MP2's change on going to def2-QZVPP. It isn't extrapolated to a complete basis. Transition metals' outer s and p shells, and the d shells of Ga to Br and In to I, are correlated in these valence bases with no counterpoise correction, which overbinds their saddles and complexes (by up to 26 kJ/mol, or 39%, in a few tests in MP2).", "thermal_terms": "Ideal gases at 1 bar, of rigid rotors with unscaled harmonic vibrations, each in one conformer. The entropy of modes under about 100 cm⁻¹ is damped by Grimme's formula. All the methods share these terms.", "rates": "Transition-state theory from the free reactants over each saddle, with Eckart's tunnelling. That is in series with their meeting, as hard spheres 5 Å across, and with the products' parting, by detailed balance with such a meeting (or for a single product, with its falling apart at kT/h). They're forward rates, in the limit of high pressure, with any complex in a steady state. An error of 10 kJ/mol changes one eightfold at 300 °C. The shared entropies' error can be tenfold too, and isn't in the spread."}, "known_errors": ["Against measurements on small molecules, ωB97M-V missed three of our five marks. Its reaction enthalpies are off by 7 kJ/mol on average (8%) in 27 cases with no transition metal, which passed, and by 20 (24%) in 14 with one, which missed. Its 16 rates of abstraction are off threefold on average, which passed. Its 12 other rates are off twentyfold, and their changes between like cases by 106%, which missed. The worst are its only two of transition metals: Ti(NMe2)4 with NH3 is ten million times too slow, for no known reason, and Fe(CO)4 with H2, which changes spin, 20,000 times too fast. Its 20 activation energies are off by 7 kJ/mol (42%), which missed. In that order CCSD(T), which lacks that Ti case, is off by 6%, 16%, elevenfold, eightfold and 21%. Four more cases have no calculated rate. Nearly all the rates are of silanes and germanes, and none is of Mo, W, Ru, Rh or Ir, nor of an exchange between centres, a silylation, an addition to an oxo or a transfer of O.", "In 47 random cases with a rate, most of them small, a separate search from other random starts gave one over ten times higher in 1 (2%), by 300,000 times, and over ten times lower in 2.", "DFT refines only the potential's lowest saddle for a stage, unless that fails. "], "molecules": {"TiI4": {"spin": "singlet", "reacting_bonds": ["Ti–I 2.49 Å, order 1.33"], "dipole_D": 0.0, "symmetry_number": 12}, "HBr": {"spin": "singlet", "reacting_bonds": ["H–Br 1.42 Å, order 0.99"], "dipole_D": 0.95, "symmetry_number": 1}, "TiBrI3": {"spin": "singlet", "reacting_bonds": ["Ti–Br 2.30 Å, order 1.24"], "dipole_D": 0.37, "symmetry_number": 3}, "HI": {"spin": "singlet", "reacting_bonds": ["H–I 1.61 Å, order 0.99"], "dipole_D": 0.51, "symmetry_number": 1}}, "reaction_enthalpy_at_298_K_kJ_mol": {"ωB97M-V": -13.0, "PBE0-D3(BJ)": -8.4, "r²SCAN-D4": -11.1, "CCSD(T)": -6.3, "range": "6.7 kJ/mol, 69% of their mean size", "signs": "agree"}, "of_which_zero_point_kJ_mol": -1.3, "reaction_entropy_at_298_K_J_mol_K": 13.9, "ωB97M-V_reaction_free_energy_at_1_bar_kJ_mol": {"100 °C": -18.3, "200 °C": -19.8, "300 °C": -21.3, "400 °C": -22.9}, "paths": [{"whole_spin": "singlet", "tries": 192, "path": "The lowest found. A lower one may exist.", "stages": [{"saddle_between": "the reactants' complex and the products' complex, by descents in DFT", "imaginary_mode_cm-1": "562i", "enthalpy_over_the_free_reactants_at_298_K_kJ_mol": {"ωB97M-V": 58.4, "PBE0-D3(BJ)": 36.4, "r²SCAN-D4": 40.3, "CCSD(T)": 54.6, "range": "22.0 kJ/mol, 46% of their mean size", "signs": "agree"}, "of_which_zero_point_kJ_mol": -5.2, "entropy_at_298_K_J_mol_K": -119.9, "parting": ["Ti–I 2.80 Å, order 0.70", "H–Br 1.74 Å, order 0.39"], "forming": ["Ti–Br 2.57 Å, order 0.72", "H–I 1.82 Å, order 0.55"], "charge_on_the_first_reactants_atoms_e": 0.0, "structure_Å": "Ti 0.00 0.00 0.00; I -0.87 1.30 1.92; I -2.04 -0.83 -1.23; I 0.66 -2.21 1.03; I 0.11 2.03 -1.93; Br 2.51 0.53 -0.11; H 1.73 1.67 -1.18"}]}], "rates": {"°C": [100, 200, 300, 400], "log10_rate_constant_cm3_per_molecule_and_s": {"ωB97M-V": [-20.8, -18.9, -17.6, -16.7], "PBE0-D3(BJ)": [-17.7, -16.5, -15.6, -15.0], "r²SCAN-D4": [-18.2, -16.9, -16.0, -15.3], "CCSD(T)": [-20.2, -18.5, -17.3, -16.4], "range": [3.1, 2.4, 2.0, 1.7]}, "ωB97M-V_log10_chance_per_collision": [-11.2, -9.4, -8.2, -7.3], "ωB97M-V_limited_at_300_°C_by": "a saddle", "ωB97M-V_tunnelling_factor_at_the_highest_saddle": [1.2, 1.1, 1.1, 1.1]}, "notes_on_the_results": {"doubts": ["TiI4 didn't converge in PW6B95-D3(BJ)."]}, "run_times": ["search over shapes, conformers and spins, with the learned potential OrbMol-v2, 4 runs (2 to 5 atoms): 7 to 17 s each on 4 vCPUs (AMD EPYC, Intel Xeon).", "ωB97X-D3(BJ) relaxations and vibrations, and single points in four functionals, in PySCF, 2 runs (5 atoms): 521 to 1,523 s each on 8 vCPUs (AMD EPYC, Intel Xeon).", "ωB97X-D3(BJ) relaxations and vibrations, and single points in four functionals, in PySCF, 2 runs (2 atoms): 10 to 11 s each on 4 vCPUs (AMD EPYC).", "search for a reaction's path, with the learned potential OrbMol-v2, 2 runs (7 atoms): 129 to 243 s each on 16 vCPUs (AMD EPYC, Intel Xeon).", "ωB97X-D3(BJ) saddle search and vibrations, and single points in four functionals, in PySCF (7 atoms): 7,289 s on 8 vCPUs (AMD EPYC).", "CCSD(T) in a triple-zeta basis, and MP2 in that and a quadruple-zeta one, in PySCF (7 atoms): 6,291 s on 32 vCPUs (AMD EPYC).", "CCSD(T) in a triple-zeta basis, and MP2 in that and a quadruple-zeta one, in PySCF, 2 runs (5 atoms): 2,049 to 2,501 s each on 16 vCPUs (AMD EPYC).", "CCSD(T) in a triple-zeta basis, and MP2 in that and a quadruple-zeta one, in PySCF, 2 runs (2 atoms): 5 to 6 s each on 4 vCPUs (AMD EPYC)."]}